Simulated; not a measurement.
{"material": "Pnma GeS(001) on Pbca HfO₂(010)", "family": "junctions of semiconductors and insulators", "design": {"substrate": "HfO2 Pbca", "film": "GeS", "fit": 1}, "method": "One abrupt interface between two stoichiometric slabs in vacuum, at 0 K, with the film strained to the substrate. Indices are on the axes of each space group's standard setting. Each crystal was relaxed beforehand in r²SCAN+rVV10 in VASP. The learned potential PET-MAD ranked its faces and endings, and with D3 chose the arrangement, and but for magnetic metals and some other magnets set the film's thinning and inner displacements and each slab's far face, which DFT holds as they are. r²SCAN+rVV10 in our DFT code (PAW, 480 eV, dipole correction) relaxed up to 6 Å on each side of the interface, and the same atoms of each slab alone, for up to three pairs of endings. The values are those of the pair with the highest work of separation less the cost of its two cuts, which is the potential's less what the bare slabs gain in DFT. Band edges are those of the unstrained bulk crystals in HSE06, plus any spin–orbit shift from r²SCAN in VASP, lined up by the atoms' potentials in each slab's middle, and followed to the interface along any field there.", "check_against_measurements": {"summary": "The valence offsets were compared with published measurements on 103 pairs, whatever face was measured, and the conduction offsets on 40, many of them derived from measured gaps. They were 0.91 and 0.93 eV off (root mean square). Half of the valence offsets were within 0.38 eV, but 19 missed by over 1 eV, and the worst by 3.9 eV. Sorted afterwards, those with a face that is said to be made neutral by a partly filled plane, or with a warning of a field, did no better than predicting no change, and those with a gap of over 6 eV were about 1.2 eV off. The work and the dipole are unchecked. About a fifth of the library was added after this comparison: most of its magnets, ordered alloys and semimetals, every crystal of over 24 atoms, and those with Pr, Nd or a noble gas.", "properties": {"valence offset": {"bar": "missed, with a mean error in a change of 0.92 eV, against a bar of 0.35 and 1.76 for predicting no change", "least_change_taken_as_resolved": "0.95 eV"}, "conduction offset": {"bar": "missed, with a mean error in a change of 0.70 eV, against a bar of 0.35 and 1.42 for predicting no change", "least_change_taken_as_resolved": "0.95 eV"}}}, "warnings": ["Nothing tests how far the two crystals would react in time, or whether this interface could be grown. Other faces, endings or oxygen contents can give very different values."], "substrate": {"formula": "HfO2", "space_group": "Pbca", "lattice_lengths_A": [5.037, 9.968, 5.214], "face": "(010)", "cells_in_the_ending": 1, "outer_planes_before_relaxing": "O₂, Hf₂ at 0.9 Å, O₂ at 1.8 Å, O₂ at 2.3 Å", "on_the_relaxed_bare_face": "each element's outermost atom lies at a depth of 0.0 Å for O and 1.0 Å for Hf", "hse06_gap_eV": 6.01, "r2scan_rvv10_gap_without_spin_orbit_coupling_eV": 4.88, "spin_orbit_coupling_included": true, "bare_ionisation_energy_eV": 8.65, "bare_electron_affinity_eV": 2.64}, "film": {"formula": "GeS", "space_group": "Pnma", "lattice_lengths_A": [10.519, 3.602, 4.409], "face": "(001)", "cells_in_the_ending": 1, "outer_planes_before_relaxing": "Ge, S₂ at 1.6 Å, Ge at 2.2 Å", "on_the_relaxed_bare_face": "each element's outermost atom lies at a depth of 0.0 Å for Ge and 1.2 Å for S", "note": "The lattice lengths are the unstrained crystal's, and the bare levels the strained film's.", "hse06_gap_eV": 1.69, "r2scan_rvv10_gap_without_spin_orbit_coupling_eV": 1.3, "spin_orbit_coupling_included": true, "bare_ionisation_energy_eV": 5.11, "bare_electron_affinity_eV": 3.42}, "fit": "2 cells of GeS(001) on 3 of HfO₂(010), with [010] along [10-1], in 78.8 Å² and 224 atoms; the film is strained by +4.2% and −0.2% in the plane and −1.4% along its normal", "values": {"valence_offset_eV": 3.27, "conduction_offset_eV": -1.05, "work_of_separation_J_per_m2": 0.51, "shortest_distance_across_A": 2.16, "interface_dipole_eV": -0.27, "alignment": "straddling (type I), with the lower conduction edge in GeS and the higher valence edge in GeS"}, "standard_errors": {}, "definitions": {"valence_offset_eV": "The film's valence edge less the substrate's.", "conduction_offset_eV": "The film's conduction edge less the substrate's.", "work_of_separation_J_per_m2": "The energy to part the interface into two relaxed slabs, with the film still strained.", "shortest_distance_across_A": "The shortest distance between an atom of the substrate and one of the film.", "interface_dipole_eV": "How far joining raises the film's levels against the substrate's, from where a common vacuum level puts them."}, "search": ["the learned potential PET-MAD, with D3's dispersion, relaxed 32 placings, and has a work of separation of 0.50 J/m² for this one", "HfO₂ ends, before relaxing and in one cell of its face, in O₂, Hf₂ at 0.9 Å, O₂ at 1.8 Å, O₂ at 2.3 Å", "GeS ends, before relaxing and in one cell of its face, in Ge, S₂ at 1.6 Å, Ge at 2.2 Å"], "other_endings": [], "bonding": "shortest distance across 2.16 Å (Ge–O, the film's atom first); contacts within 1.17 times their covalent radii and 0.7 Å of both atoms' shortest: Ge–O 1.3 per nm² at 2.16 Å, Ge–Hf 2.5 per nm² at 2.80–2.86 Å", "structure": {"cell_A": [[5.037, 5.214, 0.0], [-10.074, 5.214, 0.0], [0.0, 0.0, 56.0]], "symbols": "O O Hf Hf O O O O Hf Hf O O O O Hf Hf O O O O Hf Hf O O O O Hf Hf O O O O Hf Hf O O O O Hf Hf O O O O Hf Hf O O O O Hf Hf O O O O Hf Hf O O O O Hf Hf O O O O Hf Hf O O O O Hf Hf O O O O Hf Hf O O O O Hf Hf O O O O Hf Hf O O O O Hf Hf O O O O Hf Hf O O O O Hf Hf O O O O Hf Hf O O O O Hf Hf O O O O Hf Hf O O O O Hf Hf O O O O Hf Hf O O Ge S S Ge Ge S S Ge Ge S S Ge Ge S S Ge Ge S S Ge Ge S S Ge Ge S S Ge Ge S S Ge Ge S S Ge Ge S S Ge Ge S S Ge Ge S S Ge Ge S S Ge Ge S S Ge Ge S S Ge Ge S S Ge Ge S S Ge Ge S S Ge Ge S S Ge Ge S S Ge", "substrate_atoms": 144, "positions_from_the_learned_potential_A": [[-5.5, 4.41, 6.64], [-2.98, 8.63, 6.64], [-1.35, 8.16, 7.65], [-8.9, 4.88, 7.65], [-2.55, 6.41, 8.46], [-5.07, 6.62, 8.46], [-7.52, 3.92, 9.07], [-5.0, 3.9, 9.07], [-3.77, 7.59, 9.91], [-1.25, 5.45, 9.91], [-4.4, 5.87, 10.85], [-1.88, 7.16, 10.85], [-6.9, 4.57, 11.66], [-4.38, 8.46, 11.66], [-1.23, 8.0, 12.61], [-8.79, 5.03, 12.61], [-0.01, 6.46, 13.52], [-2.53, 6.58, 13.52], [-5.02, 9.19, 13.99], [-2.51, 9.06, 13.99], [-3.81, 7.64, 14.9], [-1.29, 5.4, 14.9], [-3.18, 5.86, 15.84], [-0.66, 7.18, 15.84], [-5.7, 4.57, 16.66], [-3.18, 8.47, 16.66], [-1.29, 8.0, 17.59], [-8.84, 5.03, 17.59], [-2.51, 6.46, 18.5], [-5.02, 6.58, 18.5], [-7.57, 3.97, 18.97], [-5.05, 3.85, 18.97], [-3.75, 7.64, 19.89], [-1.23, 5.4, 19.89], [-4.39, 5.86, 20.83], [-1.88, 7.17, 20.85], [-6.93, 4.56, 21.66], [-4.41, 8.48, 21.66], [-1.26, 8.03, 22.58], [-8.79, 4.99, 22.58], [0.04, 6.51, 23.43], [-2.49, 6.52, 23.46], [-5.05, 9.21, 24.06], [-2.54, 9.02, 24.05], [-3.85, 7.47, 24.85], [-1.27, 5.57, 24.93], [-2.88, 6.14, 25.95], [-0.42, 7.18, 25.8], [-5.5, 9.62, 6.64], [2.06, 3.42, 6.64], [-6.38, 8.16, 7.65], [1.17, 4.88, 7.65], [-7.59, 6.41, 8.46], [-0.03, 1.41, 8.46], [2.56, 3.92, 9.07], [-5.0, 9.11, 9.07], [1.27, 2.38, 9.91], [-6.28, 5.45, 9.91], [0.63, 0.66, 10.85], [-6.92, 7.16, 10.85], [3.17, 4.57, 11.66], [0.65, 3.25, 11.66], [-6.27, 8.0, 12.61], [1.29, 5.03, 12.61], [-5.05, 6.46, 13.52], [-7.57, 6.58, 13.52], [0.01, 3.97, 13.99], [2.53, 3.85, 13.99], [1.23, 2.42, 14.9], [-6.33, 5.4, 14.9], [-8.22, 5.86, 15.84], [-5.7, 7.18, 15.84], [4.37, 4.57, 16.66], [1.86, 3.25, 16.66], [-6.33, 8.0, 17.59], [1.23, 5.03, 17.59], [-7.54, 6.46, 18.5], [0.01, 1.36, 18.5], [2.51, 3.97, 18.97], [-5.05, 9.06, 18.97], [1.29, 2.42, 19.89], [-6.27, 5.4, 19.89], [-9.43, 5.86, 20.85], [-6.91, 7.17, 20.85], [3.16, 4.56, 21.67], [0.63, 3.26, 21.65], [-6.29, 8.03, 22.58], [1.26, 4.99, 22.58], [-5.01, 6.5, 23.44], [-7.53, 6.53, 23.46], [-0.02, 4.01, 24.02], [2.49, 3.79, 24.06], [1.17, 2.28, 24.91], [-6.39, 5.53, 24.86], [-8.03, 6.03, 25.88], [-5.45, 6.92, 25.9], [-0.46, 4.41, 6.64], [-2.98, 3.42, 6.64], [-1.35, 2.94, 7.65], [-3.86, 4.88, 7.65], [2.49, 6.41, 8.46], [-0.03, 6.62, 8.46], [-2.48, 3.92, 9.07], [0.04, 3.9, 9.07], [-3.77, 2.38, 9.91], [3.79, 5.45, 9.91], [0.63, 5.87, 10.85], [-1.88, 1.95, 10.85], [-1.86, 4.57, 11.66], [-4.38, 3.25, 11.66], [-1.23, 2.79, 12.61], [-3.75, 5.03, 12.61], [-0.01, 1.24, 13.52], [-2.53, 1.36, 13.52], [-5.02, 3.97, 13.99], [-2.51, 3.85, 13.99], [-3.81, 2.42, 14.9], [3.75, 5.4, 14.9], [1.86, 5.86, 15.84], [-0.66, 1.96, 15.84], [-0.66, 4.57, 16.66], [-3.18, 3.25, 16.66], [-1.29, 2.79, 17.59], [-3.81, 5.03, 17.59], [2.53, 6.46, 18.5], [0.01, 6.58, 18.5], [-2.53, 3.97, 18.97], [-0.01, 3.85, 18.97], [-3.75, 2.42, 19.89], [3.81, 5.4, 19.89], [0.65, 5.86, 20.84], [-1.87, 1.95, 20.85], [-1.88, 4.55, 21.64], [-4.4, 3.26, 21.66], [-1.23, 2.84, 22.59], [-3.75, 5.01, 22.57], [0.04, 1.28, 23.46], [-2.49, 1.31, 23.47], [-5.04, 4.03, 24.03], [-2.52, 3.85, 24.03], [-3.85, 2.39, 24.77], [3.72, 5.47, 24.78], [2.03, 5.87, 25.9], [-0.55, 1.77, 25.85], [-6.41, 6.06, 49.36], [-8.38, 5.46, 48.08], [-2.43, 7.21, 48.12], [-0.02, 1.95, 47.63], [-3.88, 6.07, 46.51], [1.42, 3.09, 46.05], [-2.19, 4.39, 46.0], [-6.95, 6.65, 45.32], [-0.7, 5.46, 44.42], [-8.47, 5.61, 43.75], [-2.38, 7.08, 43.69], [-0.08, 2.07, 43.15], [-3.85, 5.98, 42.1], [1.39, 3.18, 41.55], [-2.15, 4.3, 41.51], [-6.98, 6.71, 40.97], [-0.68, 5.4, 39.92], [-8.45, 5.6, 39.38], [-2.38, 7.08, 39.34], [-0.08, 2.07, 38.8], [-3.85, 5.98, 37.75], [1.39, 3.18, 37.21], [-2.15, 4.3, 37.17], [-6.98, 6.71, 36.62], [-0.68, 5.4, 35.57], [-8.45, 5.6, 35.04], [-2.38, 7.08, 35.0], [-0.08, 2.07, 34.45], [-3.85, 5.98, 33.41], [1.39, 3.17, 32.87], [-2.17, 4.33, 32.82], [-6.99, 6.73, 32.14], [-0.72, 5.42, 31.19], [-8.45, 5.63, 30.53], [-2.35, 7.16, 30.61], [-0.07, 2.09, 30.04], [-3.72, 5.9, 28.99], [1.3, 3.28, 28.33], [-1.99, 4.26, 29.0], [-0.32, 4.83, 27.52], [-3.9, 8.67, 49.36], [-5.86, 8.06, 48.08], [-4.95, 4.6, 48.12], [2.5, 4.56, 47.63], [-6.4, 3.46, 46.51], [3.93, 5.7, 46.05], [0.32, 6.99, 46.0], [-4.43, 9.26, 45.32], [-3.22, 2.85, 44.42], [-5.95, 8.21, 43.75], [-4.9, 4.47, 43.69], [2.44, 4.68, 43.15], [-6.37, 3.38, 42.1], [3.91, 5.78, 41.55], [0.37, 6.91, 41.51], [-4.46, 9.31, 40.97], [-3.2, 2.79, 39.92], [-5.93, 8.21, 39.38], [-4.9, 4.47, 39.34], [2.44, 4.68, 38.8], [-6.37, 3.38, 37.75], [3.91, 5.78, 37.21], [0.37, 6.91, 37.17], [-4.46, 9.31, 36.62], [-3.2, 2.79, 35.57], [-5.93, 8.21, 35.04], [-4.9, 4.47, 35.0], [2.44, 4.68, 34.45], [-6.37, 3.38, 33.41], [3.92, 5.78, 32.85], [0.35, 6.95, 32.92], [-4.47, 9.33, 32.12], [-3.22, 2.77, 31.31], [-5.97, 8.24, 30.54], [-4.89, 4.41, 30.57], [2.36, 4.7, 30.06], [-6.22, 3.24, 28.92], [3.86, 5.79, 28.48], [0.5, 6.68, 28.7], [-2.58, 2.02, 27.27]], "relaxed_positions_A": [[-5.5, 4.41, 6.64], [-2.98, 8.63, 6.64], [-1.35, 8.16, 7.65], [-8.9, 4.88, 7.65], [-2.55, 6.41, 8.46], [-5.07, 6.62, 8.46], [-7.52, 3.92, 9.07], [-5.0, 3.9, 9.07], [-3.77, 7.59, 9.91], [-1.25, 5.45, 9.91], [-4.4, 5.87, 10.85], [-1.88, 7.16, 10.85], [-6.9, 4.57, 11.66], [-4.38, 8.46, 11.66], [-1.23, 8.0, 12.61], [-8.79, 5.03, 12.61], [-0.01, 6.46, 13.52], [-2.53, 6.58, 13.52], [-5.02, 9.19, 13.99], [-2.51, 9.06, 13.99], [-3.81, 7.64, 14.9], [-1.29, 5.4, 14.9], [-3.18, 5.86, 15.84], [-0.66, 7.18, 15.84], [-5.7, 4.57, 16.66], [-3.18, 8.47, 16.66], [-1.29, 8.0, 17.59], [-8.84, 5.03, 17.59], [-2.51, 6.46, 18.5], [-5.02, 6.58, 18.5], [-7.57, 3.97, 18.97], [-5.05, 3.85, 18.97], [-3.75, 7.64, 19.89], [-1.23, 5.4, 19.89], [-4.37, 5.86, 20.81], [-1.86, 7.18, 20.82], [-6.91, 4.57, 21.64], [-4.39, 8.47, 21.65], [-1.25, 8.04, 22.58], [-8.8, 4.99, 22.58], [0.04, 6.5, 23.4], [-2.5, 6.53, 23.42], [-5.06, 9.22, 24.03], [-2.54, 9.02, 24.02], [-3.85, 7.48, 24.84], [-1.28, 5.56, 24.89], [-2.93, 6.07, 25.88], [-0.48, 7.19, 25.75], [-5.5, 9.62, 6.64], [2.06, 3.42, 6.64], [-6.38, 8.16, 7.65], [1.17, 4.88, 7.65], [-7.59, 6.41, 8.46], [-0.03, 1.41, 8.46], [2.56, 3.92, 9.07], [-5.0, 9.11, 9.07], [1.27, 2.38, 9.91], [-6.28, 5.45, 9.91], [0.63, 0.66, 10.85], [-6.92, 7.16, 10.85], [3.17, 4.57, 11.66], [0.65, 3.25, 11.66], [-6.27, 8.0, 12.61], [1.29, 5.03, 12.61], [-5.05, 6.46, 13.52], [-7.57, 6.58, 13.52], [0.01, 3.97, 13.99], [2.53, 3.85, 13.99], [1.23, 2.42, 14.9], [-6.33, 5.4, 14.9], [-8.22, 5.86, 15.84], [-5.7, 7.18, 15.84], [4.37, 4.57, 16.66], [1.86, 3.25, 16.66], [-6.33, 8.0, 17.59], [1.23, 5.03, 17.59], [-7.54, 6.46, 18.5], [0.01, 1.36, 18.5], [2.51, 3.97, 18.97], [-5.05, 9.06, 18.97], [1.29, 2.42, 19.89], [-6.27, 5.4, 19.89], [-9.41, 5.85, 20.82], [-6.89, 7.18, 20.82], [3.17, 4.56, 21.65], [0.65, 3.26, 21.63], [-6.29, 8.03, 22.58], [1.27, 4.99, 22.57], [-5.01, 6.5, 23.42], [-7.53, 6.54, 23.44], [-0.02, 4.02, 23.98], [2.49, 3.79, 24.02], [1.17, 2.29, 24.91], [-6.39, 5.54, 24.85], [-8.08, 5.97, 25.82], [-5.5, 6.98, 25.84], [-0.46, 4.41, 6.64], [-2.98, 3.42, 6.64], [-1.35, 2.94, 7.65], [-3.86, 4.88, 7.65], [2.49, 6.41, 8.46], [-0.03, 6.62, 8.46], [-2.48, 3.92, 9.07], [0.04, 3.9, 9.07], [-3.77, 2.38, 9.91], [3.79, 5.45, 9.91], [0.63, 5.87, 10.85], [-1.88, 1.95, 10.85], [-1.86, 4.57, 11.66], [-4.38, 3.25, 11.66], [-1.23, 2.79, 12.61], [-3.75, 5.03, 12.61], [-0.01, 1.24, 13.52], [-2.53, 1.36, 13.52], [-5.02, 3.97, 13.99], [-2.51, 3.85, 13.99], [-3.81, 2.42, 14.9], [3.75, 5.4, 14.9], [1.86, 5.86, 15.84], [-0.66, 1.96, 15.84], [-0.66, 4.57, 16.66], [-3.18, 3.25, 16.66], [-1.29, 2.79, 17.59], [-3.81, 5.03, 17.59], [2.53, 6.46, 18.5], [0.01, 6.58, 18.5], [-2.53, 3.97, 18.97], [-0.01, 3.85, 18.97], [-3.75, 2.42, 19.89], [3.81, 5.4, 19.89], [0.67, 5.85, 20.81], [-1.85, 1.96, 20.82], [-1.87, 4.56, 21.63], [-4.39, 3.26, 21.64], [-1.23, 2.84, 22.58], [-3.75, 5.01, 22.57], [0.04, 1.29, 23.44], [-2.48, 1.32, 23.43], [-5.05, 4.03, 24.0], [-2.53, 3.84, 23.99], [-3.84, 2.37, 24.78], [3.7, 5.5, 24.81], [1.97, 5.88, 25.8], [-0.59, 1.86, 25.78], [-6.43, 6.01, 49.31], [-8.39, 5.4, 48.03], [-2.45, 7.16, 48.07], [-0.04, 1.9, 47.58], [-3.9, 6.02, 46.46], [1.4, 3.04, 46.0], [-2.21, 4.33, 45.96], [-6.97, 6.6, 45.27], [-0.71, 5.4, 44.37], [-8.49, 5.55, 43.7], [-2.4, 7.03, 43.65], [-0.09, 2.02, 43.1], [-3.87, 5.93, 42.05], [1.37, 3.12, 41.51], [-2.17, 4.25, 41.47], [-7.0, 6.65, 40.93], [-0.69, 5.35, 39.88], [-8.47, 5.55, 39.34], [-2.4, 7.03, 39.3], [-0.09, 2.02, 38.76], [-3.87, 5.93, 37.71], [1.37, 3.12, 37.16], [-2.17, 4.25, 37.12], [-7.0, 6.65, 36.58], [-0.69, 5.35, 35.53], [-8.47, 5.55, 34.99], [-2.4, 7.03, 34.95], [-0.09, 2.02, 34.41], [-3.87, 5.93, 33.36], [1.38, 3.12, 32.81], [-2.2, 4.26, 32.79], [-7.03, 6.7, 32.05], [-0.7, 5.33, 31.23], [-8.49, 5.6, 30.42], [-2.4, 7.03, 30.51], [-0.06, 2.05, 29.89], [-3.75, 5.77, 28.89], [1.33, 3.25, 28.14], [-1.99, 4.11, 28.93], [-0.31, 4.78, 27.47], [-3.91, 8.62, 49.31], [-5.87, 8.01, 48.03], [-4.97, 4.55, 48.07], [2.48, 4.5, 47.58], [-6.42, 3.41, 46.46], [3.92, 5.64, 46.0], [0.31, 6.94, 45.96], [-4.45, 9.21, 45.27], [-3.23, 2.8, 44.37], [-5.97, 8.16, 43.7], [-4.92, 4.42, 43.65], [2.43, 4.63, 43.1], [-6.39, 3.32, 42.05], [3.89, 5.73, 41.51], [0.35, 6.85, 41.47], [-4.48, 9.26, 40.93], [-3.21, 2.74, 39.88], [-5.95, 8.16, 39.34], [-4.92, 4.42, 39.3], [2.43, 4.63, 38.76], [-6.39, 3.32, 37.71], [3.89, 5.73, 37.16], [0.35, 6.85, 37.12], [-4.48, 9.26, 36.58], [-3.21, 2.74, 35.53], [-5.95, 8.16, 34.99], [-4.92, 4.42, 34.95], [2.43, 4.63, 34.41], [-6.39, 3.32, 33.36], [3.89, 5.73, 32.79], [0.33, 6.89, 32.83], [-4.52, 9.31, 32.04], [-3.21, 2.71, 31.26], [-5.99, 8.22, 30.43], [-4.93, 4.33, 30.5], [2.38, 4.65, 29.95], [-6.28, 3.16, 28.87], [3.8, 5.8, 28.33], [0.47, 6.61, 28.73], [-2.72, 2.13, 27.34]], "largest_force_eV_per_A": 0.16}, "run_times": ["structure search with the learned potential PET-MAD and D3 (224 atoms): 644 s on 16 vCPUs (AMD EPYC).", "r²SCAN+rVV10 potentials and edges of a bulk crystal in our DFT code, 2 runs (8 to 24 atoms): 6 to 12 s each on 16 vCPUs (Intel Xeon).", "HSE06 band edges of a bulk crystal in our DFT code (24 atoms): 25 s on 60 vCPUs (AMD EPYC).", "HSE06 band edges of a bulk crystal in our DFT code (8 atoms): 6 s on 16 vCPUs (AMD EPYC).", "r²SCAN+rVV10 relaxation of a slab in our DFT code, 3 runs (80 to 224 atoms): 63 to 2,334 s each on 16 vCPUs (AMD EPYC, Intel Xeon).", "r²SCAN+rVV10 single point of a slab in our DFT code, 3 runs (80 to 224 atoms): 48 to 437 s each on 16 vCPUs (AMD EPYC)."]}